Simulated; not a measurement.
{"formula": "MgPdCm2O6", "space_group": "P2_1/c", "property": "effective masses", "method": {"name": "r²SCAN without spin–orbit coupling or phonons, as the bare bands' conductivity masses, averaged over each edge's carriers at 300 K", "program": "The DFT code and BoltzTraP2 26.3.1"}, "notes": ["A carrier's mass is the harmonic mean over directions.", "The distance to the next band is the least at one k-point, among the states within 0.1 eV of the edge.", "The moments are held in their order, which a real crystal may have lost at 300 K. Another order, even of nearly the same energy, can halve or double a heavy mass.", "In reality an actinide's 5f bands are much changed by spin–orbit coupling and by correlation, which are left out, so the figures for any edge that is made of them are only a rough guide.", "Coordinates of k are in the reciprocal axes of the conventional cell.", "The remaining notes are on the crystal's structure and ground state.", "Nearly all the compounds of Cm from which the hull is built are copies of like elements' compounds, so a missing competing phase is likelier than usual.", "The gap in r²SCAN is typically 20 to 30% too narrow, by our tests.", "With spin–orbit coupling a gap in r²SCAN is usually too narrow, so it needn't be nearer the real one than the gap without.", "r²SCAN can choose the wrong magnetic order, or give one to a crystal that really has none."], "caution": "Some of these results are doubtful; see the notes after them.", "values": {"electron_mass_mₑ": 2.9, "electron_masses_by_direction_mₑ": {"along b": 2.0, "at 9° from the normal to the ab plane": 3.5, "at 9° from a": 3.8}, "electron_density_of_states_mass_mₑ": 4.4, "effective_density_of_conduction_states_at_300_K_per_cm3": 2.3e+20, "conduction_bottom_at": "zone-boundary point k = (0.5, 0.5, −0.5)", "distance_to_the_next_conduction_band_of_its_spin_eV": 0.0, "hole_mass_mₑ": 11, "hole_masses_by_direction_mₑ": {"at 9° from the normal to the bc plane": 7.6, "at 9° from c": 11, "along b": 22}, "hole_density_of_states_mass_mₑ": 16, "effective_density_of_valence_states_at_300_K_per_cm3": 1.7e+21, "valence_top_at": "near k = (0.49, 0.5, −0.82)", "distance_to_the_next_valence_band_of_its_spin_eV": 0.0}, "structure": {"cell": {"a": 5.43, "b": 5.673, "c": 9.475, "beta": 124.82}, "sites": [["Mg", "2a", 0, 0, 0], ["Pd", "2d", 0.5, 0, 0.5], ["Cm", "4e", 0.2654, 0.0614, 0.7494], ["O", "4e", 0.1537, 0.0306, 0.253], ["O", "4e", 0.2527, 0.6988, 0.0507], ["O", "4e", 0.3583, 0.2055, 0.0526]], "relaxed_in": "r²SCAN", "starting_structure": "a guess, made by putting other elements into another crystal's structure, with its cell estimated from like compounds, by learned potentials and a fit to DFT's volumes"}, "ground_state": {"method": "r²SCAN", "program": "dft", "energy_above_hull_meV_per_atom": 0, "magnetic_order": "antiferromagnetic"}, "notes_on_the_results": {"notes": ["Two bands of one spin meet at the conduction bottom, to within 5 meV.", "The gap of these bands, 1.81 eV, is well under HSE06's, 3.20, so their edges may be other states than the real ones, or have other shapes."], "on_the_method": {"known_error": "We have no test on magnets or on bands as narrow as its holes', whose masses depend strongly on the functional, and whose real carriers often hop as small polarons."}}, "run_times": {"this_property": ["r²SCAN single point with band energies, 6 runs (20 atoms, 168 k-points, spin-polarised): from 1.9 min (bands at 2 k-points) to 4.0 min (bands at 320 k-points) on 16 vCPUs (Intel Xeon), summing to 19 min.", "BoltzTraP2, band interpolation and Boltzmann transport (20 atoms, 24 bands, 535 irreducible k-points): 9 s on 4 vCPUs (AMD EPYC).", "Together these used 5.0 vCPU-hours."]}}